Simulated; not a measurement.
{"material": "P4₂/mnm MgF₂(110) on Fd-3m Ag₂MoO₄(110)", "family": "junctions of semiconductors and insulators", "design": {"substrate": "Ag2MoO4", "film": "MgF2", "fit": 1}, "method": "One abrupt interface between two stoichiometric slabs in vacuum, at 0 K, with the film strained to the substrate. Indices are on the axes of each space group's standard setting. Each crystal was relaxed beforehand in r²SCAN+rVV10 in VASP. The learned potential PET-MAD ranked its faces and endings, and with D3 chose the arrangement, and but for magnetic metals and some other magnets set the film's thinning and inner displacements and each slab's far face, which DFT holds as they are. r²SCAN+rVV10 in our DFT code (PAW, 480 eV, dipole correction) relaxed up to 6 Å on each side of the interface, and the same atoms of each slab alone, for up to three pairs of endings. The values are those of the pair with the highest work of separation less the cost of its two cuts, which is the potential's less what the bare slabs gain in DFT. Band edges are those of the unstrained bulk crystals in HSE06, plus any spin–orbit shift from r²SCAN in VASP, lined up by the atoms' potentials in each slab's middle, and followed to the interface along any field there.", "check_against_measurements": {"summary": "The valence offsets were compared with published measurements on 103 pairs, whatever face was measured, and the conduction offsets on 40, many of them derived from measured gaps. They were 0.91 and 0.93 eV off (root mean square). Half of the valence offsets were within 0.38 eV, but 19 missed by over 1 eV, and the worst by 3.9 eV. Sorted afterwards, those with a face that is said to be made neutral by a partly filled plane, or with a warning of a field, did no better than predicting no change, and those with a gap of over 6 eV were about 1.2 eV off. The work and the dipole are unchecked. About a fifth of the library was added after this comparison: most of its magnets, ordered alloys and semimetals, every crystal of over 24 atoms, and those with Pr, Nd or a noble gas.", "properties": {"valence offset": {"bar": "missed, with a mean error in a change of 0.92 eV, against a bar of 0.35 and 1.76 for predicting no change", "least_change_taken_as_resolved": "0.95 eV"}, "conduction offset": {"bar": "missed, with a mean error in a change of 0.70 eV, against a bar of 0.35 and 1.42 for predicting no change", "least_change_taken_as_resolved": "0.95 eV"}}}, "known_limit": "Our DFT code often warns that a k-mesh, which is shifted off Γ, lacks the crystal's symmetry. For 107 bulk crystals with that warning, the HSE06 gaps were within 0.1 eV of VASP's. Its effect on the slabs is untested.", "warnings": ["Nothing tests how far the two crystals would react in time, or whether this interface could be grown. Other faces, endings or oxygen contents can give very different values."], "caution": "Some of these results are doubtful; see the notes after them.", "substrate": {"formula": "Ag2MoO4", "space_group": "Fd-3m", "lattice_lengths_A": [9.24, 9.24, 9.24], "face": "(110)", "cells_in_the_ending": 1, "outer_planes_before_relaxing": "AgO₂, Ag₂Mo₂O₄ at 1.6 Å (the cut goes through a plane of Ag₂O₄, and leaves it partly filled, with AgO₂)", "on_the_relaxed_bare_face": "each element's outermost atom lies at a depth of 0.0 Å for O, 0.3 Å for Ag and 1.2 Å for Mo", "hse06_gap_eV": 3.5, "r2scan_rvv10_gap_without_spin_orbit_coupling_eV": 2.34, "spin_orbit_coupling_included": true, "bare_ionisation_energy_eV": 6.99, "bare_electron_affinity_eV": 3.5}, "film": {"formula": "MgF2", "space_group": "P4_2/mnm", "lattice_lengths_A": [4.586, 4.586, 3.027], "face": "(110)", "cells_in_the_ending": 1, "outer_planes_before_relaxing": "F, Mg₂F₂ at 1.3 Å, F at 2.6 Å", "on_the_relaxed_bare_face": "each element's outermost atom lies at a depth of 0.0 Å for F and 1.1 Å for Mg", "note": "The lattice lengths are the unstrained crystal's, and the bare levels the strained film's.", "hse06_gap_eV": 9.63, "r2scan_rvv10_gap_without_spin_orbit_coupling_eV": 8.14, "spin_orbit_coupling_included": false, "bare_ionisation_energy_eV": 11.25, "bare_electron_affinity_eV": 1.62}, "fit": "3 cells of MgF₂(110) on 1 of Ag₂MoO₄(110), with [1-10] along [1-10], in 60.4 Å² and 192 atoms; the film is strained by +1.8% and +0.7% in the plane and −0.4% along its normal", "values": {"valence_offset_eV": -4.04, "conduction_offset_eV": 2.09, "work_of_separation_J_per_m2": 0.56, "shortest_distance_across_A": 2.01, "interface_dipole_eV": 0.21, "alignment": "straddling (type I), with the lower conduction edge in Ag₂MoO₄ and the higher valence edge in Ag₂MoO₄"}, "standard_errors": {}, "definitions": {"valence_offset_eV": "The film's valence edge less the substrate's.", "conduction_offset_eV": "The film's conduction edge less the substrate's.", "work_of_separation_J_per_m2": "The energy to part the interface into two relaxed slabs, with the film still strained.", "shortest_distance_across_A": "The shortest distance between an atom of the substrate and one of the film.", "interface_dipole_eV": "How far joining raises the film's levels against the substrate's, from where a common vacuum level puts them."}, "search": ["the learned potential PET-MAD, with D3's dispersion, relaxed 32 placings, and has a work of separation of 0.58 J/m² for this one", "Ag₂MoO₄ ends, before relaxing and in one cell of its face, in AgO₂, Ag₂Mo₂O₄ at 1.6 Å (the cut goes through a plane of Ag₂O₄, and leaves it partly filled, with AgO₂)", "MgF₂ ends, before relaxing and in one cell of its face, in F, Mg₂F₂ at 1.3 Å, F at 2.6 Å"], "other_endings": [], "bonding": "shortest distance across 2.01 Å (Mg–O, the film's atom first); contacts within 1.17 times their covalent radii and 0.7 Å of both atoms' shortest: Mg–O 1.7 per nm² at 2.01 Å, F–Ag 1.7 per nm² at 2.33 Å", "structure": {"cell_A": [[6.534, 0.0, 0.0], [0.0, 9.24, 0.0], [0.0, 0.0, 53.76]], "symbols": "Ag O O Ag Ag Mo Mo O O O O O O Ag Ag O O Ag Ag Mo Mo O O O O O O Ag Ag O O Ag Ag Mo Mo O O O O O O Ag Ag O O Ag Ag Mo Mo O O O O O O Ag Ag O O Ag Ag Mo Mo O O O O O O Ag Ag O O Ag Ag Mo Mo O O O O O O Ag F Mg Mg F F F F Mg Mg F F F F Mg Mg F F F F Mg Mg F F F F Mg Mg F F F F Mg Mg F F F F Mg Mg F F F F Mg Mg F F F F Mg Mg F F F F Mg Mg F F F F Mg Mg F F F F Mg Mg F F F F Mg Mg F F F F Mg Mg F F F F Mg Mg F F F F Mg Mg F F F F Mg Mg F F F F Mg Mg F F F", "substrate_atoms": 84, "positions_from_the_learned_potential_A": [[0.5, 8.7, 7.49], [3.54, 0.6, 7.16], [6.44, 1.49, 7.2], [4.96, 5.6, 8.68], [1.75, 5.44, 8.6], [3.47, 8.62, 8.34], [6.42, 2.38, 8.7], [1.39, 3.34, 8.83], [2.17, 7.41, 7.87], [5.0, 3.45, 8.73], [5.07, 7.75, 8.38], [6.35, 1.23, 10.08], [3.14, 0.18, 9.89], [3.24, 3.16, 10.29], [0.04, 8.08, 10.35], [0.1, 5.69, 10.52], [3.3, 6.02, 10.48], [1.7, 1.15, 11.77], [4.73, 1.18, 11.84], [0.03, 4.61, 11.92], [3.27, 6.99, 11.94], [4.72, 8.01, 11.99], [5.08, 3.62, 11.85], [1.79, 7.99, 11.99], [1.45, 3.54, 11.92], [3.27, 5.9, 13.36], [0.0, 5.65, 13.36], [0.0, 8.08, 13.54], [3.27, 3.46, 13.54], [3.27, 1.03, 13.72], [0.0, 1.28, 13.72], [4.9, 5.77, 15.17], [1.63, 5.77, 15.17], [3.27, 0.0, 15.17], [0.0, 2.31, 15.17], [1.45, 3.34, 15.17], [1.81, 8.21, 15.17], [5.08, 3.34, 15.17], [4.72, 8.21, 15.17], [0.0, 1.28, 16.62], [3.27, 1.03, 16.62], [3.27, 3.46, 16.8], [0.0, 8.08, 16.8], [0.0, 5.65, 16.98], [3.27, 5.9, 16.98], [1.63, 1.16, 18.44], [4.9, 1.16, 18.44], [0.0, 4.62, 18.44], [3.27, 6.93, 18.44], [4.72, 7.96, 18.44], [5.08, 3.59, 18.44], [1.81, 7.96, 18.44], [1.45, 3.59, 18.44], [3.27, 5.9, 19.89], [0.0, 5.65, 19.89], [0.0, 8.08, 20.07], [3.27, 3.46, 20.07], [3.27, 1.03, 20.25], [0.0, 1.28, 20.25], [5.0, 5.78, 21.8], [1.44, 5.77, 21.71], [3.28, 9.23, 21.69], [0.01, 2.28, 21.71], [1.47, 3.3, 21.72], [1.77, 8.29, 21.75], [5.13, 3.39, 21.74], [4.7, 8.16, 21.66], [6.5, 1.18, 23.08], [3.36, 1.02, 23.12], [3.37, 3.53, 23.27], [0.0, 7.73, 23.4], [6.48, 5.38, 24.29], [3.12, 6.11, 23.22], [1.63, 0.78, 24.88], [4.9, 0.76, 25.09], [0.12, 3.99, 25.33], [3.21, 6.86, 24.85], [4.71, 7.84, 24.93], [5.21, 2.96, 25.17], [1.78, 7.9, 25.16], [1.5, 2.99, 24.73], [3.19, 5.49, 25.9], [0.41, 4.41, 27.01], [3.14, 3.04, 26.25], [0.7, 7.44, 46.6], [3.96, 7.44, 45.22], [0.7, 8.98, 45.47], [2.73, 8.98, 45.42], [5.19, 8.98, 45.42], [0.69, 7.44, 44.07], [3.96, 7.44, 43.31], [0.7, 7.44, 42.1], [3.96, 8.98, 42.02], [5.94, 8.98, 42.07], [1.99, 8.98, 42.07], [3.96, 7.44, 40.79], [0.7, 7.44, 40.09], [3.96, 7.44, 38.83], [0.7, 8.98, 38.83], [2.68, 8.98, 38.83], [5.25, 8.97, 38.83], [0.7, 7.44, 37.56], [3.96, 7.44, 36.87], [0.7, 7.44, 35.6], [3.96, 8.98, 35.6], [5.94, 8.98, 35.6], [1.98, 8.97, 35.6], [3.96, 7.44, 34.33], [0.7, 7.44, 33.64], [3.96, 7.44, 32.33], [0.7, 8.97, 32.42], [2.68, 8.97, 32.38], [5.26, 8.98, 32.36], [0.72, 7.47, 31.1], [3.93, 7.47, 30.35], [0.71, 7.44, 29.19], [3.97, 8.97, 28.96], [6.0, 8.99, 28.97], [1.94, 9.0, 28.94], [3.94, 7.47, 27.79], [0.7, 1.28, 46.6], [3.96, 1.28, 45.22], [0.7, 2.82, 45.47], [2.73, 2.82, 45.42], [5.19, 2.82, 45.42], [0.69, 1.28, 44.07], [3.96, 1.28, 43.31], [0.7, 1.28, 42.1], [3.96, 2.82, 42.02], [5.94, 2.82, 42.07], [1.99, 2.82, 42.07], [3.96, 1.28, 40.79], [0.7, 1.28, 40.09], [3.96, 1.28, 38.83], [0.7, 2.82, 38.83], [2.68, 2.82, 38.83], [5.25, 2.81, 38.83], [0.7, 1.28, 37.56], [3.96, 1.28, 36.87], [0.7, 1.28, 35.6], [3.96, 2.82, 35.6], [5.94, 2.82, 35.6], [1.98, 2.81, 35.6], [3.96, 1.28, 34.33], [0.7, 1.28, 33.64], [3.96, 1.26, 32.36], [0.7, 2.83, 32.37], [2.68, 2.81, 32.36], [5.25, 2.81, 32.34], [0.73, 1.25, 31.14], [3.94, 1.22, 30.38], [0.72, 1.28, 29.25], [3.99, 2.79, 29.19], [5.98, 2.74, 29.16], [1.96, 2.78, 28.99], [3.99, 1.33, 27.83], [0.7, 4.36, 46.6], [3.96, 4.36, 45.22], [0.7, 5.9, 45.47], [2.73, 5.9, 45.42], [5.19, 5.9, 45.42], [0.69, 4.36, 44.07], [3.96, 4.36, 43.31], [0.7, 4.36, 42.1], [3.96, 5.9, 42.02], [5.94, 5.9, 42.07], [1.99, 5.9, 42.07], [3.96, 4.36, 40.79], [0.7, 4.36, 40.09], [3.96, 4.36, 38.83], [0.7, 5.9, 38.83], [2.68, 5.9, 38.83], [5.25, 5.89, 38.83], [0.7, 4.36, 37.56], [3.96, 4.36, 36.87], [0.7, 4.36, 35.6], [3.96, 5.9, 35.6], [5.94, 5.9, 35.6], [1.98, 5.89, 35.6], [3.96, 4.36, 34.33], [0.7, 4.36, 33.64], [3.96, 4.37, 32.36], [0.7, 5.89, 32.35], [2.67, 5.9, 32.37], [5.26, 5.9, 32.35], [0.71, 4.36, 31.04], [3.93, 4.38, 30.42], [0.64, 4.38, 29.01], [3.95, 5.92, 28.96], [5.95, 5.99, 29.11], [1.94, 5.93, 29.01], [4.11, 4.26, 27.97]], "relaxed_positions_A": [[0.5, 8.7, 7.49], [3.54, 0.6, 7.16], [6.44, 1.49, 7.2], [4.96, 5.6, 8.68], [1.75, 5.44, 8.6], [3.47, 8.62, 8.34], [6.42, 2.38, 8.7], [1.39, 3.34, 8.83], [2.17, 7.41, 7.87], [5.0, 3.45, 8.73], [5.07, 7.75, 8.38], [6.35, 1.23, 10.08], [3.14, 0.18, 9.89], [3.24, 3.16, 10.29], [0.04, 8.08, 10.35], [0.1, 5.69, 10.52], [3.3, 6.02, 10.48], [1.7, 1.15, 11.77], [4.73, 1.18, 11.84], [0.03, 4.61, 11.92], [3.27, 6.99, 11.94], [4.72, 8.01, 11.99], [5.08, 3.62, 11.85], [1.79, 7.99, 11.99], [1.45, 3.54, 11.92], [3.27, 5.9, 13.36], [0.0, 5.65, 13.36], [0.0, 8.08, 13.54], [3.27, 3.46, 13.54], [3.27, 1.03, 13.72], [0.0, 1.28, 13.72], [4.9, 5.77, 15.17], [1.63, 5.77, 15.17], [3.27, 0.0, 15.17], [0.0, 2.31, 15.17], [1.45, 3.34, 15.17], [1.81, 8.21, 15.17], [5.08, 3.34, 15.17], [4.72, 8.21, 15.17], [0.0, 1.28, 16.62], [3.27, 1.03, 16.62], [3.27, 3.46, 16.8], [0.0, 8.08, 16.8], [0.0, 5.65, 16.98], [3.27, 5.9, 16.98], [1.63, 1.16, 18.44], [4.9, 1.16, 18.44], [0.0, 4.62, 18.44], [3.27, 6.93, 18.44], [4.72, 7.96, 18.44], [5.08, 3.59, 18.44], [1.81, 7.96, 18.44], [1.45, 3.59, 18.44], [3.27, 5.9, 19.89], [0.0, 5.65, 19.89], [0.0, 8.08, 20.07], [3.27, 3.46, 20.07], [3.27, 1.03, 20.25], [0.0, 1.28, 20.25], [4.96, 5.79, 21.79], [1.46, 5.78, 21.68], [3.27, 9.22, 21.69], [0.02, 2.28, 21.72], [1.49, 3.28, 21.71], [1.76, 8.29, 21.74], [5.15, 3.39, 21.75], [4.7, 8.16, 21.65], [6.52, 1.16, 23.08], [3.36, 1.01, 23.13], [3.38, 3.54, 23.25], [0.02, 7.73, 23.4], [6.49, 5.45, 24.28], [3.08, 6.13, 23.24], [1.63, 0.83, 24.89], [4.95, 0.77, 25.04], [0.13, 4.05, 25.31], [3.2, 6.88, 24.88], [4.72, 7.82, 24.94], [5.24, 2.99, 25.11], [1.78, 7.95, 25.18], [1.51, 3.05, 24.7], [3.14, 5.5, 25.92], [0.4, 4.42, 27.0], [3.19, 3.04, 26.19], [0.7, 7.44, 46.59], [3.96, 7.44, 45.2], [0.7, 8.98, 45.45], [2.74, 8.98, 45.41], [5.19, 8.98, 45.41], [0.7, 7.44, 44.06], [3.97, 7.44, 43.3], [0.7, 7.44, 42.09], [3.97, 8.98, 42.01], [5.94, 8.98, 42.06], [1.99, 8.98, 42.06], [3.97, 7.44, 40.77], [0.7, 7.44, 40.08], [3.97, 7.44, 38.81], [0.7, 8.98, 38.81], [2.68, 8.98, 38.82], [5.25, 8.97, 38.81], [0.7, 7.44, 37.54], [3.96, 7.44, 36.85], [0.7, 7.44, 35.58], [3.97, 8.98, 35.58], [5.95, 8.98, 35.59], [1.99, 8.97, 35.58], [3.97, 7.44, 34.32], [0.7, 7.44, 33.62], [3.96, 7.44, 32.31], [0.71, 8.97, 32.41], [2.68, 8.97, 32.38], [5.26, 8.97, 32.34], [0.73, 7.47, 31.09], [3.93, 7.47, 30.34], [0.71, 7.44, 29.17], [3.97, 8.97, 28.95], [6.0, 8.99, 28.97], [1.93, 8.99, 28.94], [3.94, 7.47, 27.78], [0.7, 1.28, 46.59], [3.96, 1.28, 45.2], [0.7, 2.82, 45.45], [2.74, 2.82, 45.41], [5.19, 2.82, 45.41], [0.7, 1.28, 44.06], [3.97, 1.28, 43.3], [0.7, 1.28, 42.09], [3.97, 2.82, 42.01], [5.94, 2.82, 42.06], [1.99, 2.82, 42.06], [3.97, 1.28, 40.77], [0.7, 1.28, 40.08], [3.97, 1.28, 38.81], [0.7, 2.82, 38.81], [2.68, 2.82, 38.82], [5.25, 2.81, 38.81], [0.7, 1.28, 37.54], [3.96, 1.28, 36.85], [0.7, 1.28, 35.58], [3.97, 2.82, 35.58], [5.95, 2.82, 35.59], [1.99, 2.81, 35.58], [3.97, 1.28, 34.32], [0.7, 1.28, 33.62], [3.96, 1.26, 32.35], [0.7, 2.83, 32.35], [2.68, 2.81, 32.35], [5.25, 2.81, 32.32], [0.74, 1.25, 31.12], [3.93, 1.21, 30.37], [0.72, 1.27, 29.22], [3.99, 2.79, 29.18], [5.98, 2.74, 29.17], [1.95, 2.78, 28.97], [3.99, 1.34, 27.81], [0.7, 4.36, 46.59], [3.96, 4.36, 45.2], [0.7, 5.9, 45.45], [2.74, 5.9, 45.41], [5.19, 5.9, 45.41], [0.7, 4.36, 44.06], [3.97, 4.36, 43.3], [0.7, 4.36, 42.09], [3.97, 5.9, 42.01], [5.94, 5.9, 42.06], [1.99, 5.9, 42.06], [3.97, 4.36, 40.77], [0.7, 4.36, 40.08], [3.97, 4.36, 38.81], [0.7, 5.9, 38.81], [2.68, 5.9, 38.82], [5.25, 5.89, 38.81], [0.7, 4.36, 37.54], [3.96, 4.36, 36.85], [0.7, 4.36, 35.58], [3.97, 5.9, 35.58], [5.95, 5.9, 35.59], [1.99, 5.89, 35.58], [3.97, 4.36, 34.32], [0.7, 4.36, 33.62], [3.96, 4.37, 32.34], [0.7, 5.89, 32.34], [2.67, 5.9, 32.36], [5.26, 5.9, 32.34], [0.71, 4.36, 31.03], [3.92, 4.38, 30.41], [0.63, 4.38, 29.0], [3.95, 5.92, 28.94], [5.94, 5.98, 29.11], [1.94, 5.92, 29.0], [4.11, 4.25, 27.96]], "largest_force_eV_per_A": 0.075}, "notes_on_the_results": {"warnings": ["Ag₂MoO₄'s bare levels, and so the dipole, are those of its partly filled plane, and may be far from a real surface's. So may the line-up, where the crystals hardly bond.", "The joined cell has rearranged, moving an atom of O in Ag₂MoO₄ by 1.4 Å, and another search could end elsewhere.", "Alone, the slab of Ag₂MoO₄ has rearranged, moving an atom of O by 1.2 Å. Its bare levels are that slab's, and the work is measured against it."]}, "run_times": ["structure search with the learned potential PET-MAD and D3 (192 atoms): 432 s on 16 vCPUs (AMD EPYC).", "r²SCAN+rVV10 potentials and edges of a bulk crystal in our DFT code, 2 runs (6 to 14 atoms): 3 to 8 s each on 16 vCPUs (AMD EPYC, Intel Xeon).", "HSE06 band edges of a bulk crystal in our DFT code, 2 runs (6 to 14 atoms): 5 to 13 s each on 16 vCPUs (AMD EPYC, Intel Xeon).", "r²SCAN+rVV10 relaxation of a slab in our DFT code, 3 runs (84 to 192 atoms): 130 to 437 s each on 16 vCPUs (Intel Xeon).", "r²SCAN+rVV10 single point of a slab in our DFT code, 3 runs (84 to 192 atoms): 47 to 152 s each on 16 vCPUs (Intel Xeon)."]}